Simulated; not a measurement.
{"reaction": "Ru(C2H5)Cp(CO)2 + Si(CH3)(OSiH3)3 → Ru(C2H5)(CH3)(CO)2 + Si(OSiH3)3(cyclo[CHCHCHCHCH])", "site": "Si(CH3)(OSiH3)3 stands for a methyl. The surface is a low-k SiOCH.", "what": "Exchange. It breaks Ru–C and Si–C, and makes Ru–C and Si–C.", "abbreviations": {"Cp": "cyclopentadienyl, C5H5"}, "about": "In area-selective deposition, unwanted growth often starts at a few sites or flaws of the surface that should stay bare. This is one first reaction at such a site, of a precursor, a fragment of one, an inhibitor, a co-reactant or a by-product. The second reactant is a small molecule that stands for one site of a surface, and its other groups only cap the bonds that would go on into the solid. It's free in the gas, so it lacks the solid's stiffness, crowding and neighbouring sites, and a cap that bends round and binds can set a value or a trend. Each molecule is taken as a monomer, though some dimerise, as many of Al's do. The entropies and rates are those of two free molecules, so they don't give a chance of sticking to a surface. The reaction was listed by rule, so the same pair may react faster in another way, and its molecules may never have been made. A complex may be held by a cap, and needn't be the lowest. Formulas show which atoms were joined at the start, and no multiple bonds.", "method": {"program": "PySCF 2.15.1, in Gaussian basis sets with density fitting. Elements beyond Kr have scalar-relativistic core potentials, and lighter ones no relativity.", "search": "The learned potential OrbMol-v2 searched each molecule's shapes, conformers and spins. It sought the path from random guesses with the bonds half made, and by drawing the free molecules together, and followed each saddle down on both sides. Isomers of one complex are taken to interconvert freely.", "structures": "The lowest few forms of each molecule and the lowest path's saddles were relaxed in ωB97X-D3(BJ), in def2-TZVP with def2-SVP on C and H. So were that path's intermediates, and the reactants' complex and the deepest one where the potential binds them by over 34 kJ/mol, in one whole spin. That functional also gave the harmonic vibrations (by finite differences), the dipoles, the Mayer bond orders and the Hirshfeld charges, whose free atoms are spherical, spin-restricted Hartree–Fock ones. A structure that is marked as repeated is ωB97X-V's instead, as are its vibrations.", "energies": "Single points on those structures in def2-TZVPD, with no counterpoise correction. ωB97M-V is the main method, and each molecule has the spin that is lowest in it. Open shells are unrestricted, and so is a singlet saddle, pair's complex or molecule with a partly filled d shell, where ωB97X-D3(BJ) finds that lower. Those states were tested for stability only in that functional, from which the others start. The d⁰ molecules of Cr, Ru and Os were tested too, unless a doubt says otherwise, but are taken as open shells only where all four functionals prefer that by 8 kJ/mol or more, since exact exchange favours it. Other singlet molecules are restricted and untested. r²SCAN has no exact exchange, and usually puts barriers too low. Spin–orbit coupling is left out, but for the levels of free O, OH and halogen atoms, which are from separate first-order PBE0 runs in our DFT code.", "thermal_terms": "Ideal gases at 1 bar, of rigid rotors with unscaled harmonic vibrations, each in one conformer. The entropy of modes under about 100 cm⁻¹ is damped by Grimme's formula. All the methods share these terms.", "rates": "Transition-state theory from the free reactants over each saddle, with Eckart's tunnelling. That is in series with their meeting, as hard spheres 5 Å across, and with the products' parting, by detailed balance with such a meeting (or for a single product, with its falling apart at kT/h). They're forward rates, in the limit of high pressure, with any complex in a steady state. An error of 10 kJ/mol changes one eightfold at 300 °C. The shared entropies' error can be tenfold too, and isn't in the spread."}, "known_errors": ["Against measurements on small molecules, ωB97M-V missed three of our five marks. Its reaction enthalpies are off by 7 kJ/mol on average (8%) in 27 cases with no transition metal, which passed, and by 20 (24%) in 14 with one, which missed. Its 16 rates of abstraction are off threefold on average, which passed. Its 12 other rates are off twentyfold, and their changes between like cases by 106%, which missed. The worst are its only two of transition metals: Ti(NMe2)4 with NH3 is ten million times too slow, for no known reason, and Fe(CO)4 with H2, which changes spin, 20,000 times too fast. Its 20 activation energies are off by 7 kJ/mol (42%), which missed. In that order CCSD(T), which lacks that Ti case, is off by 6%, 16%, elevenfold, eightfold and 21%. Four more cases have no calculated rate. Nearly all the rates are of silanes and germanes, and none is of Mo, W, Ru, Rh or Ir, nor of an exchange between centres, a silylation, an addition to an oxo or a transfer of O.", "In 47 random cases with a rate, most of them small, a separate search from other random starts gave one over ten times higher in 1 (2%), by 300,000 times, and over ten times lower in 2.", "DFT refines only the potential's lowest saddle for a stage, unless that fails. ", "No site's model was checked against a measurement on a surface. So a small difference between two sites may be chance."], "molecules": {"Ru(C2H5)Cp(CO)2": {"spin": "singlet", "reacting_bonds": ["Ru–C 2.25 Å, order 0.38; summed over that group's 5 donor atoms, 1.82"], "charges_e": ["Ru +0.33"], "dipole_D": 2.94, "symmetry_number": 1}, "Si(CH3)(OSiH3)3": {"spin": "singlet", "reacting_bonds": ["Si–C 1.84 Å, order 1.22"], "charges_e": ["Si +0.57"], "dipole_D": 0.15, "symmetry_number": 3}, "Ru(C2H5)(CH3)(CO)2": {"repeated": "So it was repeated in ωB97X-V, which gave any structure and vibrations here. ", "spin": "singlet", "reacting_bonds": ["Ru–C 2.07 Å, order 1.06"], "charges_e": ["Ru +0.33"], "dipole_D": 2.92, "symmetry_number": 1}, "Si(OSiH3)3(cyclo[CHCHCHCHCH])": {"spin": "singlet", "reacting_bonds": ["Si–C 1.87 Å, order 0.98"], "charges_e": ["Si +0.56"], "dipole_D": 0.71, "symmetry_number": 1}}, "reaction_enthalpy_at_298_K_kJ_mol": {"ωB97M-V": 239.0, "PW6B95-D3(BJ)": 235.6, "PBE0-D3(BJ)": 229.7, "r²SCAN-D4": 225.8, "range": "13.2 kJ/mol, 6% of their mean size", "signs": "agree"}, "of_which_zero_point_kJ_mol": -7.6, "reaction_entropy_at_298_K_J_mol_K": 15.5, "ωB97M-V_reaction_free_energy_at_1_bar_kJ_mol": {"100 °C": 233.2, "200 °C": 231.5, "300 °C": 229.7, "400 °C": 227.9}, "paths": [{"whole_spin": "singlet", "tries": 248, "path": "The lowest found. A lower one may exist.", "stages": [{"saddle_between": "the reactants' complex and the products' complex, by descents on the potential, whose saddle is like this one", "imaginary_mode_cm-1": "369i", "enthalpy_over_the_free_reactants_at_298_K_kJ_mol": {"ωB97M-V": 251.3, "PW6B95-D3(BJ)": 252.5, "PBE0-D3(BJ)": 253.1, "r²SCAN-D4": 252.0, "range": "1.8 kJ/mol, 1% of their mean size", "signs": "agree"}, "of_which_zero_point_kJ_mol": 3.6, "entropy_at_298_K_J_mol_K": -233.1, "parting": ["Ru–C 2.41 Å, order 0.33; summed over that group's 5 donor atoms, 0.61", "Si–C 2.27 Å, order 0.60"], "forming": ["Ru–C 2.30 Å, order 0.46", "Si–C 1.91 Å, order 0.95"], "other_bonds_between_the_two": ["Ru–O 2.23 Å, order 0.19"], "charge_on_the_first_reactants_atoms_e": 0.26, "structure_Å": "Ru 0.00 0.00 0.00; C 1.80 -0.51 -0.96; H 2.62 -0.30 -0.26; H 1.80 -1.60 -1.10; C 2.13 0.15 -2.30; H 1.37 -0.07 -3.07; H 2.19 1.25 -2.22; H 3.10 -0.19 -2.69; C 0.12 -2.16 1.05; H 1.20 -2.14 1.17; C -0.86 -2.14 2.18; H -0.53 -2.69 3.08; C -2.12 -2.63 1.55; H -3.06 -2.74 2.10; C -1.95 -2.78 0.22; H -2.71 -3.06 -0.51; C -0.55 -2.50 -0.11; H -0.08 -2.71 -1.07; C -0.89 -0.20 -1.62; O -1.46 -0.32 -2.61; C 0.28 1.80 -0.36; O 0.47 2.91 -0.57; C 0.91 0.32 2.09; H 1.32 -0.39 2.82; H 0.93 1.34 2.51; H 1.71 0.33 1.33; Si -1.17 -0.33 2.71; O -1.71 0.50 1.34; Si -3.29 0.82 0.95; H -4.09 -0.40 0.72; H -3.19 1.57 -0.34; H -3.92 1.70 1.96; O -0.67 0.23 4.18; Si 0.31 1.11 5.14; H 1.66 0.49 5.23; H 0.44 2.50 4.63; H -0.30 1.14 6.50; O -2.78 -0.53 3.26; Si -3.42 -0.11 4.71; H -3.23 1.33 5.02; H -2.85 -0.92 5.82; H -4.88 -0.38 4.64"}], "lowest_complexes_found": [{"what": "the reactants' complex", "enthalpy_over_the_free_reactants_at_298_K_kJ_mol": {"ωB97M-V": -24.8, "PW6B95-D3(BJ)": -25.0, "PBE0-D3(BJ)": -26.3, "r²SCAN-D4": -23.0, "range": "3.3 kJ/mol, 13% of their mean size", "signs": "agree"}, "entropy_at_298_K_J_mol_K": -180.6, "parting": ["Ru–C 2.25 Å, order 0.38; summed over that group's 5 donor atoms, 1.85", "Si–C 1.84 Å, order 1.23"], "forming": ["Ru–C 4.83 Å, order 0.00", "Si–C 4.11 Å, order 0.00"], "charge_on_the_first_reactants_atoms_e": 0.03}]}], "rates": {"°C": [100, 200, 300, 400], "log10_rate_constant_cm3_per_molecule_and_s": {"ωB97M-V": [-53.7, -46.0, -41.0, -37.4], "PW6B95-D3(BJ)": [-53.9, -46.2, -41.1, -37.5], "PBE0-D3(BJ)": [-53.9, -46.2, -41.1, -37.5], "r²SCAN-D4": [-53.8, -46.1, -41.0, -37.4], "range": [0.2, 0.2, 0.1, 0.1]}, "ωB97M-V_log10_chance_per_collision": [-44.0, -36.4, -31.4, -27.8], "ωB97M-V_limited_at_300_°C_by": "a saddle", "ωB97M-V_tunnelling_factor_at_the_highest_saddle": [1.1, 1.1, 1.0, 1.0]}, "doubts": ["Some of these results are doubtful; see the notes after them."], "notes_on_the_results": {"doubts": ["The highest saddle is also held by another of the model's groups (Ru–O 2.23 Å, order 0.19). Unless that is a neighbouring group of the site itself, a surface may not offer it, so the saddle may lie too low.", "On the potential the singlet saddle's descent towards the reactants stops in a strained form, about 230 kJ/mol over them. The way between the two wasn't sought, so the barrier may be higher."]}, "run_times": ["search over shapes, conformers and spins, with the learned potential OrbMol-v2, 3 runs (16 to 22 atoms): 83 to 219 s each on 4 vCPUs (AMD EPYC).", "ωB97X-D3(BJ) relaxations and vibrations, and single points in four functionals, in PySCF, 2 runs (16 to 22 atoms): 884 to 4,046 s each on 8 vCPUs (AMD EPYC).", "ωB97X-D3(BJ) relaxations and vibrations, and single points in four functionals, in PySCF, 2 runs (20 to 26 atoms): 697 to 2,479 s each on 16 vCPUs (AMD EPYC).", "search over shapes, conformers and spins, with the learned potential OrbMol-v2 (26 atoms): 172 s on 16 vCPUs (AMD EPYC).", "search for a reaction's path, with the learned potential OrbMol-v2, 2 runs (42 atoms): 4,875 to 5,239 s each on 16 vCPUs (AMD EPYC).", "ωB97X-D3(BJ) saddle search and vibrations, and single points in four functionals, in PySCF (42 atoms): 17,254 s on 32 vCPUs (AMD EPYC).", "ωB97X-D3(BJ) relaxation of a complex, its vibrations, and single points in four functionals, in PySCF (42 atoms): 24,181 s on 32 vCPUs (AMD EPYC).", "ωB97X-V relaxations and vibrations, and single points in four functionals, in PySCF (16 atoms): 1,027 s on 32 vCPUs (Intel Xeon)."]}